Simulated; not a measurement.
{"series": "Pairs of Au on a site of Si with a defect between the sites in silicon, at the charge 0", "what_changes": "the partner", "about": "These values are gathered from the members' own records, and the series may have further members that aren't given here. A pair of members is compared in the methods that have both. The methods disagree on it if two put it in opposite orders, each by more than any stated margin, and it's otherwise too close to tell if one is within that margin. Signs are counted likewise. A percentage is null where the mean size is within the margin. Agreement between methods doesn't show that they're right.", "quantities": [{"quantity": "the relaxation volume, in Å³", "methods_and_checks": ["Plane-wave PAW DFT, from supercells' stresses, with each method on its own lattice. Against measurements, and as a share of their mean size, HSE06 missed the volumes of 12 dopants in Si, Ge, GaAs and diamond by 20% on average, the pressure shifts of 16 levels in Si, Ge, GaAs and InP by 19%, and the traceless dipoles of 6 defects in Si and diamond by 26%, with every clear sign right. Most of those levels' shifts are largely the band's own. No other host was checked, and so no oxide or nitride."], "members": [{"member": "an interstitial C", "HSE06": 7.0, "DD-r²SCAN": 6.9, "r²SCAN": 6.7}, {"member": "an interstitial Cr", "HSE06": 10.2, "DD-r²SCAN": 9.5, "r²SCAN": 8.6}, {"member": "an interstitial F", "HSE06": 16.5, "DD-r²SCAN": 16.1, "r²SCAN": 16.1}, {"member": "an interstitial Fe", "HSE06": 8.4, "DD-r²SCAN": 7.2, "r²SCAN": 6.0}, {"member": "an interstitial H", "HSE06": 6.6, "DD-r²SCAN": 6.3, "r²SCAN": 6.3}, {"member": "an interstitial Li", "HSE06": 8.9, "DD-r²SCAN": 8.8, "r²SCAN": 8.9}, {"member": "an interstitial Mn", "HSE06": 12.4, "DD-r²SCAN": 11.2, "r²SCAN": 10.0}, {"member": "an interstitial Na", "HSE06": 16.0, "DD-r²SCAN": 16.0, "r²SCAN": 16.3}, {"member": "an interstitial O", "HSE06": 13.7, "DD-r²SCAN": 13.4, "r²SCAN": 13.5}, {"member": "an interstitial vanadium", "HSE06": 9.8, "DD-r²SCAN": 9.3, "r²SCAN": 8.7}], "agreement": {"margin": 0.7, "all methods": {"on_each_member's_sign": {"agree": 10, "disagree": 0}, "on_each_pair's_order": {"agree": 37, "disagree": 0, "too_close_to_tell": 8}}, "DD-r²SCAN against HSE06": {"on_each_member's_sign": {"agree": 10, "disagree": 0}, "on_each_pair's_order": {"agree": 38, "disagree": 0, "too_close_to_tell": 7}, "mean_difference": -0.48, "mean_absolute_difference_as_percent_of_the_mean_size": 4.4, "mean_absolute_difference_in_changes_between_members_as_percent_of_their_mean_size": 11.7}, "r²SCAN against HSE06": {"on_each_member's_sign": {"agree": 10, "disagree": 0}, "on_each_pair's_order": {"agree": 37, "disagree": 0, "too_close_to_tell": 8}, "mean_difference": -0.84, "mean_absolute_difference_as_percent_of_the_mean_size": 8.2, "mean_absolute_difference_in_changes_between_members_as_percent_of_their_mean_size": 26.7}}}]}